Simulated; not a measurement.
{"formula": "CePd6Cd", "space_group": "P4/mmm", "property": "plasma frequency and Fermi velocity", "method": {"name": "r²SCAN", "program": "The DFT code and BoltzTraP2 26.3.1", "known_error": "In our tests on 28 metals, its plasma frequencies missed the measured ones by 13% in the median and were mostly too high, most of all in the magnets Fe and FeSn, at 1.7 and 2.6 times the measured."}, "notes": ["BoltzTraP2 interpolated the bands from 385 irreducible k-points. The sums over the Fermi surface are at 300 K, without spin–orbit coupling. The plasma frequency is Drude's, unscreened. All electrons are taken to have one mean free path λ, which isn't calculated. Correlations that make electrons heavier are left out.", "Where Ce's 4f states lie at the Fermi level, their correlation can make the real velocity and plasma frequency far lower.", "The remaining notes are on the crystal's structure and ground state.", "r²SCAN leaves the 4f electron of trivalent Ce at the Fermi level, which can make an insulator a metal. A partly filled 4f shell has several states in r²SCAN, and a calculation can end in one that is up to 0.1 eV per atom above the lowest."], "caution": "The crystal's structure or ground state is in some doubt; see the notes after the results.", "structure": {"cell": {"a": 5.719, "c": 4.08}, "sites": [["Ce", "1a", 0, 0, 0], ["Pd", "2f", 0, 0.5, 0], ["Pd", "4k", 0.2521, 0.2521, 0.5], ["Cd", "1c", 0.5, 0.5, 0]], "relaxed_in": "r²SCAN", "starting_structure": "a guess, made by putting other elements into another crystal's structure, and relaxing or resizing it with learned potentials"}, "values": {"plasma_frequency_eV": 3.16, "rms_fermi_velocity_1e5_m_per_s": 5.32, "resistivity_times_mean_free_path_1e-16_ohm_m2": 28.1, "lowest_plasma_frequency_eV": 2.94, "highest_plasma_frequency_eV": 3.27, "resistivity_times_mean_free_path_along_best_axis_1e-16_ohm_m2": 26.7, "resistivity_times_mean_free_path_along_worst_axis_1e-16_ohm_m2": 31.3}, "ground_state": {"method": "r²SCAN", "program": "dft", "energy_above_hull_meV_per_atom": 0, "magnetic_order": "none"}, "notes_on_the_results": {"notes": ["The plasma frequency is 3.27 eV in the ab plane and 2.94 along c, with a root mean square of 3.16. On their own k-mesh, these sums have 0.23 states per eV and atom at the Fermi level.", "The resistivity times λ is 26.7 × 10⁻¹⁶ Ω m² in the ab plane and 31.3 along c, with a harmonic mean of 28.1.", "The remaining notes are on the crystal's structure and ground state.", "Learned potentials relaxed some other structures of this formula and put them higher, and DFT didn't calculate them, so one may still be lower."]}, "run_times": {"this_property": ["r²SCAN single point with band energies, 2 runs (8 atoms, 320 k-points): 23 s (bands at 150 k-points) and 29 s (bands at 69 k-points) on 4 vCPUs (Intel Xeon).", "r²SCAN single point with band energies, 3 runs (8 atoms, 320 k-points): from 11 s (bands at 385 k-points) to 17 s (bands at 320 k-points) on 16 vCPUs (Intel Xeon), summing to 44 s.", "BoltzTraP2, band interpolation and Boltzmann transport, 3 runs (8 atoms, 9 bands): from 5 s (69 irreducible k-points) to 6 s (385 irreducible k-points) on 4 vCPUs (AMD EPYC), summing to 17 s.", "Together these used 16 vCPU-minutes."]}}